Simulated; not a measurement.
{"formula": "FrAsH", "space_group": "C2/m", "property": "relaxed structure and formation energy", "method": {"name": "r²SCAN+rVV10", "program": "dft", "known_error": "On compounds with a large volume per atom in our tests, it missed measured formation enthalpies by 0.06 eV per atom and volumes by 1.7% on average."}, "notes": ["The values with spin–orbit coupling rest on a further run, with no atom moved. All the others leave it out.", "The hull is built from a list of measured and predicted phases of these elements, in the same method. Most of those were relaxed by a learned potential and then loosely by DFT, which in a few left the potential's cell as it was.", "The formation energy leaves out zero-point energy, which matters with so much hydrogen.", "Our list of phases has no other structure of this formula, so none was compared.", "Nearly all the compounds of Fr from which the hull is built are copies of like elements' compounds, so a missing competing phase is likelier than usual.", "Francium has no stable isotope, so this crystal is radioactive."], "caution": "Some of these results are doubtful; see the notes after them.", "values": {"formation_energy_eV_per_atom": -0.382, "energy_above_hull_meV_per_atom": 0, "band_gap_eV": 0.71, "gap_is_direct": false, "least_direct_gap_eV": 0.89, "density_g_per_cm3": 5.69, "volume_Å3_per_atom": 29.09, "magnetic_order": "none", "formation_energy_with_spin_orbit_eV_per_atom": -0.385, "band_gap_with_spin_orbit_eV": 0.72, "least_direct_gap_with_spin_orbit_eV": 0.9, "dimensions_of_bonding": 3, "is_polar": false, "nearest_neighbours_Å": {"As–H": 1.54, "Fr–H": 3.17}, "neighbours": {"Fr": "4 H (2 at 3.17, 1 at 3.22 and 1 at 3.68 Å), 7 As at 3.64 to 4.06 Å and 1 Fr at 3.94 Å", "As": "1 H at 1.54 Å, 1 As at 2.49 Å and 7 Fr at 3.64 to 4.06 Å", "H": "1 As at 1.54 Å and 4 Fr (2 at 3.17, 1 at 3.22 and 1 at 3.68 Å)"}, "lowest_mixture_of_other_formulas": [{"formula": "FrAsH2", "space_group": "Pmmn", "share_of_atoms": 0.667, "formation_energy_eV_per_atom": -0.286, "structure_is_by_analogy": true}, {"formula": "FrAs", "space_group": "P2_12_12_1", "share_of_atoms": 0.333, "formation_energy_eV_per_atom": -0.55, "structure_is_by_analogy": true}], "energy_above_that_mixture_meV_per_atom": -8}, "structure": {"cell": {"a": 12.036, "b": 5.817, "c": 5.01, "beta": 84.49}, "sites": [["Fr", "4i", 0.1363, 0, 0.1885], ["As", "4i", 0.4258, 0, 0.3436], ["H", "4i", 0.3334, 0, 0.58]], "relaxed_in": "r²SCAN+rVV10", "before_relaxation": {"source": "a guess, made by putting other elements into another crystal's structure, with its cell estimated from like compounds, by learned potentials and a fit to DFT's volumes", "space_group": "C2/m", "cell": {"a": 12.576, "b": 5.78, "c": 5.176, "beta": 90.67}, "sites": [["Fr", "4i", 0.1312, 0, 0.2114], ["As", "4i", 0.4241, 0, 0.3354], ["H", "4i", 0.3404, 0, 0.5595]]}}, "notes_on_the_results": {"notes": ["DFT reaches this structure both by itself and after a learned potential has taken the relaxation's first steps. No distortion of lower symmetry was looked for, except any that an order of spins or orbitals brings, so the crystal may be unstable against one.", "The strongest bonds, judged by their lengths, form a three-dimensional network, which would be layers without the Fr–As bonds of 4.06 Å or more.", "The formation energy is relative to bcc Fr (a calculated form, as the solid has never been made), grey As and H₂ molecules.", "The relaxed crystal is itself among the listed phases, one built by analogy with a form of CsAsH.", "No moments survive from a start with parallel spins.", "The band gap is indirect, from the zone-boundary point k = (1, 0, 0) to a point near k = (0.47, 0, 0.14). The least direct gap lies at the zone-boundary point k = (1, 0, 0). Here k is in the reciprocal axes of the conventional cell.", "At its size, the gap in r²SCAN+rVV10 is typically 20 to 40% too narrow, by our tests, and can be under half the real one."]}, "run_times": {"relaxation_and_ground_state": ["The learned potential PET-MAD, first guess at the structure, which DFT may not use (6 atoms): 15 s on 4 vCPUs (AMD EPYC).", "r²SCAN+rVV10 single point, 4 runs (6 atoms): from 10 s (75 k-points) to 28 s (48 k-points, spin-polarised) on 4 vCPUs (AMD EPYC), summing to 74 s.", "r²SCAN+rVV10 relaxation, 2 runs (6 atoms): 8 s (120 k-points, 2 steps) and 54 s (90 k-points, 11 steps) on 16 vCPUs.", "r²SCAN+rVV10 relaxation, 2 runs (6 atoms): 16 s (50 k-points, 2 steps) and 62 s (48 k-points, 8 steps) on 4 vCPUs (AMD EPYC).", "r²SCAN+rVV10 single point with band energies (6 atoms, 144 k-points, bands at 231 k-points): 7 s on 16 vCPUs (AMD EPYC).", "r²SCAN+rVV10 single point with band energies (6 atoms, 144 k-points, bands at 16 k-points): 12 s on 4 vCPUs (AMD EPYC).", "r²SCAN+rVV10+SOC single point with band energies (6 atoms, 75 k-points, bands at 11 k-points): 23 s on 16 vCPUs (AMD EPYC).", "Together these used 36 vCPU-minutes."]}}